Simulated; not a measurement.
{"series": "A film of a monoclinic (P2₁/c) fluorite-type crystal (001), 8 cation planes thick, at the polar bulk's lattice, between Ni(001) electrodes", "what_changes": "the film", "about": "These values are gathered from the members' own records, and the series may have further members that aren't given here. A pair of members is compared in the methods that have both. The methods disagree on it if two put it in opposite orders, each by more than any stated margin, and it's otherwise too close to tell if one is within that margin. Signs are counted likewise. A percentage is null where the mean size is within the margin. Agreement between methods doesn't show that they're right.", "quantities": [{"quantity": "the mean of the two faces' electron barriers, with HSE06's band edges, in eV", "methods_and_checks": ["Each is a shorted, periodic stack at 0 K, relaxed in r²SCAN+rVV10 in VASP from one domain, with interfaces that the learned potential PET-MAD proposed. The other methods are single points on that structure. The electrodes are strained onto the film, by amounts and in cells that can differ between members. An alloy is one ordered arrangement. A stack with an electrode of pure Fe, Co or Ni has collinear spin, and any other has no spin, even if it's magnetic. A barrier is the distance from the Fermi level to the film's band edge, extrapolated to its outermost cations along the straight line of the electrostatic potential at its middle's atoms, whose slope is the field. In a polar (001) fluorite that line is fitted with a tail from each face, which falls to 31% a plane, so its field is the one that the middle would have without the faces' distortions. The values with HSE06's edges are r²SCAN+rVV10's, moved by HSE06's shift of the edge in the film's bulk, so for one bulk their changes are r²SCAN+rVV10's own. These ideal interfaces miss our marks against measured ones, which are rough, oxidised and full of defects. Our 52 barriers with HSE06's edges are a mean of 0.6 eV (28%) off, counting three that we couldn't calculate as wholly wrong, and their changes between electrodes 0.47 eV (94%), with 71% of signs right. In GaN the Fermi level always came out too near the valence band, by up to 1.2 eV. In our own tests, HSE06 in the whole stack differed from its edges alone by a mean of 0.15 eV, and by up to 0.7 (25%). An electrode twice as thick moved two stacks' barriers by up to 0.07 eV (3%), and Quantum ESPRESSO matched VASP's PBEsol barriers to a mean of 0.01 eV (under 1%). Faces of nearly the same energy can have very different barriers, and the search can miss a lower one. Between HfO₂, Hf₀.₅Zr₀.₅O₂ and ZrO₂ on one electrode, beyond the usual shift between those films, 30% of the barriers differed by over 0.25 eV (14% of their mean), and the worst by 2.5 eV, which can reverse the change on switching. So such a difference may come from the face that was found, and not from the film or electrode."], "members": [{"member": "HfO₂", "note": "Its cell has 52 Å², with an electrode strained by up to 4%.", "HSE06's edges on r²SCAN+rVV10's line-up": 1.82}, {"member": "Hf₀.₅Zr₀.₅O₂", "note": "Its cell has 53 Å², with an electrode strained by up to 3%.", "HSE06's edges on r²SCAN+rVV10's line-up": 1.61}, {"member": "ZrO₂", "note": "Its cell has 53 Å², with an electrode strained by up to 3%.", "HSE06's edges on r²SCAN+rVV10's line-up": 1.49}]}, {"quantity": "the mean of the two faces' electron barriers, in eV", "methods_and_checks": ["Each is a shorted, periodic stack at 0 K, relaxed in r²SCAN+rVV10 in VASP from one domain, with interfaces that the learned potential PET-MAD proposed. The other methods are single points on that structure. The electrodes are strained onto the film, by amounts and in cells that can differ between members. An alloy is one ordered arrangement. A stack with an electrode of pure Fe, Co or Ni has collinear spin, and any other has no spin, even if it's magnetic. A barrier is the distance from the Fermi level to the film's band edge, extrapolated to its outermost cations along the straight line of the electrostatic potential at its middle's atoms, whose slope is the field. In a polar (001) fluorite that line is fitted with a tail from each face, which falls to 31% a plane, so its field is the one that the middle would have without the faces' distortions. These ideal interfaces miss our marks against measured ones, which are rough, oxidised and full of defects. Our 52 barriers with HSE06's edges are a mean of 0.6 eV (28%) off, counting three that we couldn't calculate as wholly wrong, and their changes between electrodes 0.47 eV (94%), with 71% of signs right. In GaN the Fermi level always came out too near the valence band, by up to 1.2 eV. In our own tests, HSE06 in the whole stack differed from its edges alone by a mean of 0.15 eV, and by up to 0.7 (25%). An electrode twice as thick moved two stacks' barriers by up to 0.07 eV (3%), and Quantum ESPRESSO matched VASP's PBEsol barriers to a mean of 0.01 eV (under 1%). Faces of nearly the same energy can have very different barriers, and the search can miss a lower one. Between HfO₂, Hf₀.₅Zr₀.₅O₂ and ZrO₂ on one electrode, beyond the usual shift between those films, 30% of the barriers differed by over 0.25 eV (14% of their mean), and the worst by 2.5 eV, which can reverse the change on switching. So such a difference may come from the face that was found, and not from the film or electrode."], "members": [{"member": "HfO₂", "note": "Its cell has 52 Å², with an electrode strained by up to 4%.", "r²SCAN+rVV10": 1.42, "PBEsol": 1.25, "LDA": 1.19, "RPBE": 1.34}, {"member": "Hf₀.₅Zr₀.₅O₂", "note": "Its cell has 53 Å², with an electrode strained by up to 3%.", "r²SCAN+rVV10": 1.22, "PBEsol": 1.06, "LDA": 1.02, "RPBE": 1.13}, {"member": "ZrO₂", "note": "Its cell has 53 Å², with an electrode strained by up to 3%.", "r²SCAN+rVV10": 1.1, "PBEsol": 0.96, "LDA": 0.93, "RPBE": 1.01}], "agreement": {"margin": 0.05, "all methods": {"on_each_member's_sign": {"agree": 3, "disagree": 0}, "on_each_pair's_order": {"agree": 3, "disagree": 0}}, "PBEsol against r²SCAN+rVV10": {"on_each_member's_sign": {"agree": 3, "disagree": 0}, "on_each_pair's_order": {"agree": 3, "disagree": 0}, "mean_difference": -0.157, "mean_absolute_difference_as_percent_of_the_mean_size": 12.6, "mean_absolute_difference_in_changes_between_members_as_percent_of_their_mean_size": 9.4}, "LDA against r²SCAN+rVV10": {"on_each_member's_sign": {"agree": 3, "disagree": 0}, "on_each_pair's_order": {"agree": 3, "disagree": 0}, "mean_difference": -0.2, "mean_absolute_difference_as_percent_of_the_mean_size": 16.0, "mean_absolute_difference_in_changes_between_members_as_percent_of_their_mean_size": 18.7}, "RPBE against r²SCAN+rVV10": {"on_each_member's_sign": {"agree": 3, "disagree": 0}, "on_each_pair's_order": {"agree": 3, "disagree": 0}, "mean_difference": -0.0867, "mean_absolute_difference_as_percent_of_the_mean_size": 7.0, "mean_absolute_difference_in_changes_between_members_as_percent_of_their_mean_size": 3.1}}}, {"quantity": "the energy over the polar capacitor's, in meV per formula unit", "methods_and_checks": ["Each is a shorted, periodic stack at 0 K, relaxed in r²SCAN+rVV10 in VASP from one domain, with interfaces that the learned potential PET-MAD proposed. The other methods are single points on that structure. The electrodes are strained onto the film, by amounts and in cells that can differ between members. An alloy is one ordered arrangement. A stack with an electrode of pure Fe, Co or Ni has collinear spin, and any other has no spin, even if it's magnetic. These energies have no measured values to be checked against. Faces of nearly the same energy can have very different barriers, and the search can miss a lower one. Between HfO₂, Hf₀.₅Zr₀.₅O₂ and ZrO₂ on one electrode, beyond the usual shift between those films, 30% of the barriers differed by over 0.25 eV (14% of their mean), and the worst by 2.5 eV, which can reverse the change on switching. So such a difference may come from the face that was found, and not from the film or electrode."], "members": [{"member": "HfO₂", "note": "Its cell has 52 Å², with an electrode strained by up to 4%.", "r²SCAN+rVV10": -47.97, "PBEsol": -68.25, "LDA": -54.53, "RPBE": -120.44}, {"member": "Hf₀.₅Zr₀.₅O₂", "note": "Its cell has 53 Å², with an electrode strained by up to 3%.", "r²SCAN+rVV10": -42.65, "PBEsol": -65.19, "LDA": -52.0, "RPBE": -113.74}, {"member": "ZrO₂", "note": "Its cell has 53 Å², with an electrode strained by up to 3%.", "r²SCAN+rVV10": -44.29, "PBEsol": -67.98, "LDA": -53.49, "RPBE": -118.0}], "agreement": {"margin": 3.0, "all methods": {"on_each_member's_sign": {"agree": 3, "disagree": 0}, "on_each_pair's_order": {"agree": 0, "disagree": 0, "too_close_to_tell": 3}}, "PBEsol against r²SCAN+rVV10": {"on_each_member's_sign": {"agree": 3, "disagree": 0}, "on_each_pair's_order": {"agree": 1, "disagree": 0, "too_close_to_tell": 2}, "mean_difference": -22.2, "mean_absolute_difference_as_percent_of_the_mean_size": 49.3, "mean_absolute_difference_in_changes_between_members_as_percent_of_their_mean_size": 64.1}, "LDA against r²SCAN+rVV10": {"on_each_member's_sign": {"agree": 3, "disagree": 0}, "on_each_pair's_order": {"agree": 0, "disagree": 0, "too_close_to_tell": 3}, "mean_difference": -8.37, "mean_absolute_difference_as_percent_of_the_mean_size": 18.6, "mean_absolute_difference_in_changes_between_members_as_percent_of_their_mean_size": 52.4}, "RPBE against r²SCAN+rVV10": {"on_each_member's_sign": {"agree": 3, "disagree": 0}, "on_each_pair's_order": {"agree": 1, "disagree": 0, "too_close_to_tell": 2}, "mean_difference": -72.4, "mean_absolute_difference_as_percent_of_the_mean_size": 161.0, "mean_absolute_difference_in_changes_between_members_as_percent_of_their_mean_size": 49.2}}}]}